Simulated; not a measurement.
{"material": "I4/mmm Ba₂SnO₄(001) on P-4m2 InGaSb₂(001) [zincblende (100)]", "family": "junctions of semiconductors and insulators", "design": {"substrate": "InGaSb2", "film": "Ba2SnO4", "fit": 1}, "method": "One abrupt interface between two stoichiometric slabs in vacuum, at 0 K, with the film strained to the substrate. Indices are on the axes of each space group's standard setting. Each crystal was relaxed beforehand in r²SCAN+rVV10 in VASP. The learned potential PET-MAD ranked its faces and endings, and with D3 chose the arrangement, and but for magnetic metals and some other magnets set the film's thinning and inner displacements and each slab's far face, which DFT holds as they are. r²SCAN+rVV10 in our DFT code (PAW, 480 eV, dipole correction) relaxed up to 6 Å on each side of the interface, and the same atoms of each slab alone, for up to three pairs of endings. The values are those of the pair with the highest work of separation less the cost of its two cuts, which is the potential's less what the bare slabs gain in DFT. A further search with PET-MAD and D3 then tried the pairs of endings for which the first had kept no abrupt placing, and kept the lowest abrupt one or, failing that, the lowest that reacts. Its best pair of endings was relaxed in the same way, with its next if that was within 0.5 J/m², unless the potential put them over 1.5 J/m² behind the first search's best. They're ranked against single points of the first search's leading pair on that build, whose relaxed bare film they use where they share it. In that ranking the cuts' costs are from the bare slabs' DFT energies, with the potential's allowance for one face of a slab having relaxed more than the other. Any lead of under 0.4 J/m² then counts as a tie. Band edges are those of the unstrained bulk crystals in HSE06, plus any spin–orbit shift, lined up by the atoms' potentials in each slab's middle, and followed to the interface along any field there. The spin–orbit shifts of InGaSb₂ are HSE06's own, on that build. They're how far the whole zone's edges move, against the mean potential, when the coupling is turned on. The spin–orbit shifts of Ba₂SnO₄ are from r²SCAN in VASP.", "check_against_measurements": {"summary": "The valence offsets were compared with published measurements on 103 pairs, whatever face was measured, and the conduction offsets on 40, many of them derived from measured gaps. They were 0.91 and 0.93 eV off (root mean square). Half of the valence offsets were within 0.38 eV, but 19 missed by over 1 eV, and the worst by 3.9 eV. Sorted afterwards, those with a face that is said to be made neutral by a partly filled plane, or with a warning of a field, did no better than predicting no change, and those with a gap of over 6 eV were about 1.2 eV off. The work and the dipole are unchecked. About a fifth of the library was added after this comparison: most of its magnets, ordered alloys and semimetals, every crystal of over 24 atoms, and those with Pr, Nd or a noble gas.", "properties": {"valence offset": {"bar": "missed, with a mean error in a change of 0.92 eV, against a bar of 0.35 and 1.76 for predicting no change", "least_change_taken_as_resolved": "0.95 eV"}, "conduction offset": {"bar": "missed, with a mean error in a change of 0.70 eV, against a bar of 0.35 and 1.42 for predicting no change", "least_change_taken_as_resolved": "0.95 eV"}}}, "known_limit": "Our DFT code often warns that a k-mesh, which is shifted off Γ, lacks the crystal's symmetry. For 107 bulk crystals with that warning, the HSE06 gaps were within 0.1 eV of VASP's. Its effect on the slabs is untested.", "warnings": ["Under this face, InGaSb₂'s ordered cell has planes with unlike shares of In and Ga, where a random alloy's are alike. So its bare levels and the values belong to this ordering and ending, and needn't be the alloy's.", "InGaSb₂ is a small ordered cell, which stands for a crystal whose mixed atoms are usually disordered. Its gap and band edges may differ from a random one's by a few tenths of an eV.", "Nothing tests how far the two crystals would react in time, or whether this interface could be grown. Other faces, endings or oxygen contents can give very different values."], "caution": "Some of these results are doubtful; see the notes after them.", "substrate": {"formula": "InGaSb2", "space_group": "P-4m2", "lattice_lengths_A": [4.445, 4.445, 6.388], "face": "(001)", "cells_in_the_ending": 2, "outer_planes_before_relaxing": "Ga, Sb₂ at 1.5 Å", "on_the_relaxed_bare_face": "each element's outermost atom lies at a depth of 0.0 Å for Sb, 0.0 Å for Ga and 1.8 Å for In", "hse06_gap_eV": 0.08, "r2scan_rvv10_gap_without_spin_orbit_coupling_eV": 0.06, "spin_orbit_coupling_included": true, "bare_ionisation_energy_eV": 4.33, "bare_electron_affinity_eV": 4.25}, "film": {"formula": "Ba2SnO4", "space_group": "I4/mmm", "lattice_lengths_A": [4.144, 4.144, 13.277], "face": "(001)", "cells_in_the_ending": 1, "outer_planes_before_relaxing": "BaO, SnO₂ at 2.1 Å", "on_the_relaxed_bare_face": "each element's outermost atom lies at a depth of 0.0 Å for O, 0.1 Å for Ba and 2.1 Å for Sn", "note": "The lattice lengths are the unstrained crystal's, and the bare levels the strained film's.", "hse06_gap_eV": 4.42, "r2scan_rvv10_gap_without_spin_orbit_coupling_eV": 3.47, "spin_orbit_coupling_included": true, "bare_ionisation_energy_eV": 4.62, "bare_electron_affinity_eV": 0.2}, "fit": "5 cells of Ba₂SnO₄(001) on 4 of InGaSb₂(001), with [120] along [010], in 79.0 Å² and 169 atoms; the film is strained by −4.1% and −4.1% in the plane and +3.3% along its normal", "values": {"valence_offset_eV": -2.85, "conduction_offset_eV": 1.48, "work_of_separation_J_per_m2": 0.64, "shortest_distance_across_A": 1.82, "interface_dipole_eV": -2.56, "alignment": "straddling (type I), with the lower conduction edge in InGaSb₂ and the higher valence edge in InGaSb₂"}, "standard_errors": {"valence_offset_eV": 0.14, "conduction_offset_eV": 0.14, "interface_dipole_eV": 0.06, "shortest_distance_across_A": 0.19}, "definitions": {"valence_offset_eV": "The film's valence edge less the substrate's.", "conduction_offset_eV": "The film's conduction edge less the substrate's.", "work_of_separation_J_per_m2": "The energy to part the interface into two relaxed slabs, with the film still strained.", "shortest_distance_across_A": "The shortest distance between an atom of the substrate and one of the film.", "interface_dipole_eV": "How far joining raises the film's levels against the substrate's, from where a common vacuum level puts them.", "standard_errors": "Rough allowances for tied endings, a field in a slab, charge in r²SCAN's bands or a semimetal's gap on the k-mesh. They aren't statistical, and leave out the method's own error."}, "search": ["the learned potential PET-MAD, with D3's dispersion, relaxed 32 placings of 2 pairs of endings in its first search and 32 more in its further one, and has a work of separation of 0.66 J/m² for the reported placing", "InGaSb₂(001) is made neutral by a partly filled outer plane, and ends, before relaxing and in 2 cells of its face, in Ga, Sb₂ at 1.5 Å", "Ba₂SnO₄ ends, before relaxing and in one cell of its face, in BaO, SnO₂ at 2.1 Å", "InGaSb₂'s indices are on its ordered cell's axes, and its (001) is the (100) face of its parent zincblende"], "other_endings": ["in the same functional, on the later build, with InGaSb₂ ending in In, Sb₂ at 1.7 Å, which ranks 0.07 J/m² behind: valence offset −3.14 eV, conduction offset +1.20 eV, dipole −2.68 eV and work of separation 0.64 J/m², with a bare ionisation energy of 4.14 eV for InGaSb₂ and O–In nearest across (its joined cell's furthest atom, of In, moved 1.29 Å; less sure, for a rearranged joined cell and a rearranged bare slab)"], "bonding": "shortest distance across 1.82 Å (O–Ga, the film's atom first); contacts within 1.17 times their covalent radii and 0.7 Å of both atoms' shortest: O–Ga 1.3 per nm² at 1.82 Å, Ba–Sb 5.1 per nm² at 3.57–3.99 Å, Ba–Ga 1.3 per nm² at 3.71 Å", "structure": {"cell_A": [[0.0, 8.889, 0.0], [-8.889, 0.0, 0.0], [0.0, 0.0, 57.6]], "symbols": "Ga Sb Sb In In Sb Sb Ga Ga Sb Sb In In Sb Sb Ga Ga Sb Sb In In Sb Sb Ga Ga Sb Sb In In Sb Sb Ga Ga Sb Sb In In Sb Sb Ga Ga Sb Sb In In Sb Sb Ga Ga Sb Sb In In Sb Sb Ga Ga Sb Sb In In Sb Sb Ga O Ba Sn O O Ba O O Ba Sn O O Ba O O Ba Sn O O Ba O O Ba Sn O O Ba O O Ba Sn O O Ba O O Ba Sn O O Ba O O Ba Sn O O Ba O O Ba Sn O O Ba O O Ba Sn O O Ba O O Ba Sn O O Ba O O Ba Sn O O Ba O O Ba Sn O O Ba O O Ba Sn O O Ba O O Ba Sn O O Ba O O Ba Sn O O Ba O", "substrate_atoms": 64, "positions_from_the_learned_potential_A": [[-2.22, 6.67, 6.76], [-6.67, 4.73, 6.77], [-2.22, 4.17, 6.77], [-8.89, 0.0, 8.55], [-0.0, 4.45, 8.56], [-0.0, 6.67, 10.29], [-8.88, 2.23, 10.29], [-2.22, 6.67, 11.76], [-2.22, 2.22, 11.76], [-6.67, 4.44, 13.24], [-2.22, 4.44, 13.24], [0.0, 0.0, 14.95], [0.0, 4.44, 14.95], [0.0, 6.67, 16.66], [0.0, 2.22, 16.66], [-2.22, 6.67, 18.14], [-2.22, 2.22, 18.14], [-6.67, 4.44, 19.63], [-2.22, 4.44, 19.63], [0.0, 0.0, 21.34], [0.0, 4.44, 21.34], [0.0, 6.67, 23.04], [0.0, 2.22, 23.04], [-2.22, 6.67, 24.53], [-2.22, 2.22, 24.53], [-6.68, 4.45, 25.98], [-2.25, 4.43, 26.02], [-8.83, 8.79, 27.74], [-8.87, 4.46, 27.72], [-0.24, 6.62, 29.47], [-8.64, 2.2, 29.49], [-2.21, 2.21, 29.12], [-6.67, 2.22, 6.76], [-2.22, 0.28, 6.77], [-6.66, 8.61, 6.77], [-4.44, 4.45, 8.55], [-4.44, 0.0, 8.56], [-4.45, 2.23, 10.29], [-4.44, 6.67, 10.29], [-6.67, 2.22, 11.76], [-6.67, 6.67, 11.76], [-2.22, 0.0, 13.24], [-6.67, 0.0, 13.24], [-4.44, 4.44, 14.95], [-4.44, 0.0, 14.95], [-4.44, 2.22, 16.66], [-4.44, 6.67, 16.66], [-6.67, 2.22, 18.14], [-6.67, 6.67, 18.14], [-2.22, 0.0, 19.63], [-6.67, 0.0, 19.63], [-4.44, 4.44, 21.34], [-4.44, 0.0, 21.34], [-4.44, 2.22, 23.04], [-4.44, 6.67, 23.04], [-6.67, 2.22, 24.53], [-6.67, 6.67, 24.53], [-2.2, 0.01, 26.02], [-6.66, 8.89, 25.98], [-4.51, 4.54, 27.74], [-4.46, 8.86, 27.72], [-4.68, 2.24, 29.48], [-4.22, 6.7, 29.48], [-6.68, 6.64, 30.43], [-4.9, 3.08, 50.84], [-2.23, 2.19, 50.79], [-4.9, 3.08, 48.75], [-4.01, 1.31, 48.75], [-3.13, 3.97, 48.75], [-2.24, 2.2, 46.72], [-4.9, 3.09, 46.63], [-2.24, 2.19, 44.03], [-4.9, 3.08, 43.94], [-2.24, 2.19, 41.91], [-3.12, 3.97, 41.91], [-4.02, 1.31, 41.91], [-8.46, 1.31, 39.87], [-2.24, 2.19, 39.78], [-4.95, 3.15, 37.16], [-2.23, 2.2, 37.07], [-4.91, 3.11, 35.03], [-4.03, 1.31, 35.13], [-3.12, 3.98, 35.13], [-2.23, 2.2, 32.94], [-8.48, 1.33, 32.99], [-1.35, 4.86, 50.84], [-7.57, 3.97, 50.79], [-1.35, 4.86, 48.75], [-0.46, 3.08, 48.75], [-8.46, 5.75, 48.75], [-7.57, 3.97, 46.72], [-1.35, 4.86, 46.63], [-7.57, 3.97, 44.03], [-1.35, 4.86, 43.94], [-7.57, 3.97, 41.91], [-8.46, 5.75, 41.91], [-0.46, 3.08, 41.91], [-4.9, 3.08, 39.87], [-7.57, 3.97, 39.78], [-1.29, 4.91, 37.17], [-7.58, 3.92, 37.09], [-1.33, 4.86, 35.03], [-0.44, 3.08, 35.13], [-8.42, 5.78, 34.89], [-7.62, 3.91, 32.91], [-4.88, 3.06, 32.98], [-3.13, 8.42, 50.84], [-0.46, 7.53, 50.79], [-3.13, 8.42, 48.75], [-2.24, 6.64, 48.75], [-1.35, 0.42, 48.75], [-0.46, 7.53, 46.72], [-3.13, 8.42, 46.63], [-0.46, 7.53, 44.03], [-3.12, 8.42, 43.94], [-0.46, 7.53, 41.91], [-1.35, 0.42, 41.91], [-2.24, 6.64, 41.91], [-6.68, 6.64, 39.87], [-0.46, 7.53, 39.78], [-3.18, 8.37, 37.16], [-0.51, 7.55, 37.1], [-3.14, 8.42, 35.03], [-2.23, 6.64, 35.07], [-1.35, 0.41, 35.14], [-0.52, 7.55, 32.93], [-6.68, 6.63, 32.23], [-8.46, 1.31, 50.84], [-5.79, 0.42, 50.79], [-8.46, 1.31, 48.75], [-7.57, 8.42, 48.75], [-6.68, 2.2, 48.75], [-5.79, 0.42, 46.72], [-8.46, 1.31, 46.63], [-5.79, 0.42, 44.03], [-8.46, 1.31, 43.94], [-5.79, 0.42, 41.91], [-6.68, 2.2, 41.91], [-7.57, 8.42, 41.91], [-3.12, 8.42, 39.87], [-5.79, 0.42, 39.78], [-8.41, 1.25, 37.17], [-5.77, 0.47, 37.09], [-8.45, 1.28, 35.03], [-7.53, 8.38, 34.89], [-6.68, 2.2, 35.07], [-5.73, 0.48, 32.91], [-3.1, 8.46, 32.99], [-6.68, 6.64, 50.84], [-4.01, 5.75, 50.79], [-6.68, 6.64, 48.75], [-5.79, 4.86, 48.75], [-4.9, 7.53, 48.75], [-4.01, 5.75, 46.72], [-6.68, 6.64, 46.63], [-4.02, 5.75, 44.03], [-6.68, 6.64, 43.94], [-4.01, 5.75, 41.91], [-4.9, 7.53, 41.91], [-5.79, 4.86, 41.91], [-1.35, 4.86, 39.87], [-4.01, 5.75, 39.78], [-6.68, 6.64, 37.24], [-3.96, 5.73, 37.09], [-6.68, 6.64, 35.23], [-5.82, 4.9, 34.89], [-4.94, 7.5, 34.88], [-3.94, 5.73, 32.92], [-1.37, 4.82, 32.99]], "relaxed_positions_A": [[-2.22, 6.67, 6.76], [-6.67, 4.73, 6.77], [-2.22, 4.17, 6.77], [-8.89, 0.0, 8.55], [0.0, 4.45, 8.56], [-0.0, 6.67, 10.29], [-8.88, 2.23, 10.29], [-2.22, 6.67, 11.76], [-2.22, 2.22, 11.76], [-6.67, 4.44, 13.24], [-2.22, 4.44, 13.24], [0.0, 0.0, 14.95], [0.0, 4.44, 14.95], [0.0, 6.67, 16.66], [0.0, 2.22, 16.66], [-2.22, 6.67, 18.14], [-2.22, 2.22, 18.14], [-6.67, 4.44, 19.63], [-2.22, 4.44, 19.63], [0.0, 0.0, 21.34], [0.0, 4.44, 21.34], [0.0, 6.67, 23.04], [0.0, 2.22, 23.04], [-2.22, 6.67, 24.53], [-2.22, 2.22, 24.53], [-6.67, 4.45, 26.0], [-2.24, 4.44, 26.03], [-8.85, 8.77, 27.75], [-8.88, 4.46, 27.71], [-0.27, 6.6, 29.51], [-8.59, 2.19, 29.49], [-2.22, 2.22, 29.26], [-6.67, 2.22, 6.76], [-2.22, 0.28, 6.77], [-6.66, 8.61, 6.77], [-4.44, 4.45, 8.55], [-4.44, 0.0, 8.56], [-4.45, 2.23, 10.29], [-4.44, 6.67, 10.29], [-6.67, 2.22, 11.76], [-6.67, 6.67, 11.76], [-2.22, 0.0, 13.24], [-6.67, 0.0, 13.24], [-4.44, 4.44, 14.95], [-4.44, 0.0, 14.95], [-4.44, 2.22, 16.66], [-4.44, 6.67, 16.66], [-6.67, 2.22, 18.14], [-6.67, 6.67, 18.14], [-2.22, 0.0, 19.63], [-6.67, 0.0, 19.63], [-4.44, 4.44, 21.34], [-4.44, 0.0, 21.34], [-4.44, 2.22, 23.04], [-4.44, 6.67, 23.04], [-6.67, 2.22, 24.53], [-6.67, 6.67, 24.53], [-2.2, 0.01, 26.03], [-6.67, 8.88, 26.0], [-4.49, 4.56, 27.75], [-4.46, 8.86, 27.71], [-4.73, 2.24, 29.49], [-4.18, 6.72, 29.52], [-6.67, 6.65, 30.46], [-4.9, 3.08, 50.86], [-2.23, 2.2, 50.81], [-4.9, 3.09, 48.77], [-4.01, 1.31, 48.77], [-3.12, 3.97, 48.77], [-2.23, 2.2, 46.74], [-4.9, 3.09, 46.65], [-2.24, 2.2, 44.05], [-4.9, 3.09, 43.96], [-2.23, 2.2, 41.92], [-3.12, 3.97, 41.92], [-4.01, 1.31, 41.93], [-8.45, 1.31, 39.89], [-2.23, 2.2, 39.8], [-4.94, 3.14, 37.19], [-2.23, 2.2, 37.08], [-4.91, 3.11, 35.05], [-4.03, 1.31, 35.14], [-3.12, 3.98, 35.15], [-2.23, 2.2, 32.96], [-8.47, 1.32, 33.01], [-1.35, 4.86, 50.86], [-7.57, 3.97, 50.81], [-1.35, 4.86, 48.77], [-0.46, 3.08, 48.77], [-8.46, 5.75, 48.77], [-7.57, 3.97, 46.74], [-1.35, 4.87, 46.65], [-7.57, 3.97, 44.05], [-1.34, 4.86, 43.96], [-7.57, 3.97, 41.92], [-8.46, 5.75, 41.92], [-0.46, 3.08, 41.93], [-4.9, 3.09, 39.89], [-7.57, 3.97, 39.8], [-1.28, 4.91, 37.18], [-7.58, 3.92, 37.1], [-1.33, 4.86, 35.05], [-0.44, 3.08, 35.14], [-8.42, 5.78, 34.91], [-7.61, 3.92, 32.92], [-4.88, 3.07, 33.01], [-3.12, 8.42, 50.86], [-0.45, 7.53, 50.81], [-3.12, 8.42, 48.77], [-2.23, 6.64, 48.77], [-1.35, 0.42, 48.77], [-0.46, 7.53, 46.74], [-3.12, 8.42, 46.65], [-0.46, 7.53, 44.05], [-3.12, 8.42, 43.96], [-0.46, 7.53, 41.92], [-1.34, 0.42, 41.92], [-2.24, 6.64, 41.93], [-6.68, 6.64, 39.89], [-0.46, 7.53, 39.8], [-3.18, 8.37, 37.18], [-0.5, 7.55, 37.11], [-3.14, 8.42, 35.05], [-2.23, 6.64, 35.09], [-1.35, 0.41, 35.15], [-0.51, 7.56, 32.94], [-6.68, 6.64, 32.28], [-8.46, 1.31, 50.86], [-5.79, 0.42, 50.81], [-8.46, 1.31, 48.77], [-7.57, 8.42, 48.77], [-6.68, 2.2, 48.77], [-5.79, 0.42, 46.74], [-8.46, 1.31, 46.65], [-5.79, 0.42, 44.05], [-8.46, 1.31, 43.96], [-5.79, 0.42, 41.92], [-6.68, 2.2, 41.92], [-7.57, 8.42, 41.93], [-3.12, 8.42, 39.89], [-5.79, 0.42, 39.8], [-8.41, 1.25, 37.19], [-5.77, 0.47, 37.1], [-8.45, 1.29, 35.05], [-7.53, 8.38, 34.92], [-6.68, 2.2, 35.09], [-5.74, 0.48, 32.92], [-3.09, 8.47, 33.01], [-6.68, 6.64, 50.86], [-4.01, 5.75, 50.81], [-6.68, 6.64, 48.77], [-5.79, 4.86, 48.77], [-4.9, 7.53, 48.77], [-4.01, 5.75, 46.74], [-6.68, 6.64, 46.65], [-4.01, 5.75, 44.05], [-6.68, 6.64, 43.96], [-4.01, 5.75, 41.92], [-4.9, 7.53, 41.92], [-5.79, 4.86, 41.93], [-1.34, 4.86, 39.89], [-4.01, 5.75, 39.8], [-6.68, 6.64, 37.26], [-3.96, 5.73, 37.11], [-6.68, 6.64, 35.24], [-5.82, 4.9, 34.92], [-4.94, 7.5, 34.91], [-3.95, 5.72, 32.94], [-1.37, 4.81, 33.01]], "largest_force_eV_per_A": 0.069}, "notes_on_the_results": {"warnings": ["InGaSb₂'s bare levels, and so the dipole, are those of its partly filled plane, and may be far from a real surface's. So may the line-up, where the crystals hardly bond.", "Spin–orbit coupling may close or invert InGaSb₂'s gap, so its edges may be out by a few tenths of an eV.", "In the slab of Ba₂SnO₄, the elements' potentials have shifted from the bulk's by amounts that differ by 0.27 eV, and their mean places its edges.", "The joined cell has rearranged, moving an atom of Ga in InGaSb₂ by 1.7 Å, and another search could end elsewhere.", "The crystals have begun to react or mix, and the values include that. These atoms have lost at least half of their shortest bonds to their own crystal, and are bonded to the other: 1 O of Ba₂SnO₄ (from Sn to Ga).", "Alone, the slab of InGaSb₂ has rearranged, moving an atom of Ga by 1.4 Å. Its bare levels are that slab's, and the work is measured against it.", "Another arrangement ties with the reported one, so its values could have come first.", "The comparison with measurements had no search of the whole zone, and took every spin–orbit shift from r²SCAN, so it doesn't test how the edges of InGaSb₂ are found here."]}, "run_times": ["structure search with the learned potential PET-MAD and D3 (169 atoms): 419 s on 16 vCPUs (AMD EPYC).", "r²SCAN+rVV10 potentials and edges of a bulk crystal in our DFT code, 2 runs (4 to 7 atoms): 4 to 5 s each on 16 vCPUs (AMD EPYC).", "HSE06 band edges of a bulk crystal in our DFT code, 2 runs (4 to 7 atoms): 6 to 8 s each on 16 vCPUs (AMD EPYC, Intel Xeon).", "r²SCAN+rVV10 relaxation of a slab in our DFT code, 3 runs (64 to 169 atoms): 55 to 727 s each on 16 vCPUs (AMD EPYC, Intel Xeon).", "r²SCAN+rVV10 single point of a slab in our DFT code (169 atoms): 575 s on 60 vCPUs (AMD EPYC).", "r²SCAN+rVV10 single point of a slab in our DFT code, 2 runs (64 to 105 atoms): 81 to 91 s each on 16 vCPUs (AMD EPYC).", "structure search with the learned potential PET-MAD and D3 (169 atoms): 359 s on 16 vCPUs (AMD EPYC).", "r²SCAN+rVV10 single point of a slab in our DFT code, 2 runs (169 atoms): 897 to 1,095 s each on 32 vCPUs (Intel Xeon).", "r²SCAN+rVV10 single point of a slab in our DFT code, 3 runs (64 to 105 atoms): 58 to 92 s each on 16 vCPUs (AMD EPYC).", "potentials and band edges of a bulk crystal in our DFT code, in r²SCAN+rVV10, 2 runs (4 to 7 atoms): 4 to 7 s each on 16 vCPUs (AMD EPYC, Intel Xeon).", "r²SCAN+rVV10 relaxation of a slab in our DFT code (169 atoms): 296 s on 32 vCPUs (AMD EPYC).", "r²SCAN+rVV10 relaxation of a slab in our DFT code (64 atoms): 66 s on 16 vCPUs (Intel Xeon).", "energies of bare slabs, with their faces cut and relaxed, in the learned potential PET-MAD with D3 (64 atoms): 25 s on 4 vCPUs (Intel Xeon).", "HSE06 band edges of InGaSb₂, at listed points and over the zone, in our DFT code (4 atoms): 8 s on 16 vCPUs (AMD EPYC).", "HSE06 band edges of InGaSb₂ over the zone, without and with spin–orbit coupling, each started from r²SCAN, in our DFT code (4 atoms): 70 s on 16 vCPUs (Intel Xeon).", "HSE06 band edges of Ba₂SnO₄, at listed points and over the zone, in our DFT code (7 atoms): 9 s on 16 vCPUs (AMD EPYC)."]}